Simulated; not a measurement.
{"property": "nucleation of a metal on a surface: a small cluster, flat against heaped", "metal": "Mg", "atoms": 6, "substrate": "Pt(111)", "series": ["Mg clusters on Pt(111), by the number of atoms", "Clusters of 6 atoms on Pt(111), by the metal", "Clusters of 6 Mg atoms, by the substrate"], "slab": "The slab was cut from the bulk crystal, and its lowest 32 atoms are held. Its cell has 64 atoms.", "method": "Plane-wave PAW DFT, with a dipole correction, a 3×3 k-mesh and 0.15 eV of Gaussian smearing, from which the energies are extrapolated to none. r²SCAN+rVV10 (cutoff 570 eV) chose the structures. RPBE (420 eV) and PBEsol (420 eV) relaxed those again wherever they give a value, with no wider search. Each of these has its own lattice constant. In the DFT code each final energy had a search for lower electronic states with collinear spins, which doesn't try every magnetic order. There is no spin–orbit, zero-point or thermal term, and no vibrations were calculated. The free atom is in each method's lowest state, which needn't be the real atom's.", "search": "The learned potentials PET-MAD-S v1.6.0 and PET-OMat-S v1.0.0 (with D3) relaxed 240 random, grown and altered starts, and any that split or came within 4.3 Å of its periodic image was dropped. r²SCAN+rVV10 at 450 eV on a 2×2 k-mesh shifted off Γ began to relax 14 of their low structures, and went on with 5, of which 2 had the full settings. A potential also chose some of the relaxations' steps, but every structure here ends on DFT's own forces (at most 0.06 eV/Å, or 0.08 in the other relaxed methods).", "definitions": "A cluster is heaped if an atom sits on top of others, or stands over 1.2 Å above one and clearly further from the slab, so an upright one counts. Any other is called flat, and can be tilted, puckered or even three-dimensional. Either may be a saddle. One under which a bond of the slab has parted counts apart, as reacted. Reactions, alloying and defects weren't searched for. But for their difference, the energies are of the lower of flat and heaped, and a positive binding is a gain.", "known_errors": "This method missed our own marks against measurements. In r²SCAN+rVV10, dimers' binding on metals had a median error of 47% (0.09 eV; always guessing the measured median gives 34%), too strong in 6 of 14, with the right sign in 10 of 11 changes over 0.1 eV. Lone atoms' binding, nearly all on metals, had a median error of 26% (0.53 eV; always guessing the measured median gives 15%), too strong in 21 of 26, with the right sign in 48 of 62 changes over 0.1 eV. Whether the flat cluster of six is the lower gave the observed wetting in 50 of 59 pairs, and wrongly said 'wets' in 9 and 'does not wet' in 0, while guessing that metals alone are wetted gets 50. No nitride, silica or passivated face was among these. A search of twice the effort from another seed, on 25 random pairs of this sort, ended over 0.1 eV lower for 8 of 129 structures and as much higher for 1 (by at most 1.2 eV, or 11% of that one's binding against free atoms). It found 6 forms that the first hadn't, and missed 3. With a denser mesh (and a metal one layer thicker) or a wider sheet, the binding per atom of 12 clusters of four against free atoms moved by at most 0.09 eV (2%). Heaped less flat moved by at most 0.11 eV (10% of its mean size), but for one case whose new search missed the lowest heap, by 2.0 eV.", "doubts": ["Some of these results are doubtful; see the notes after them."], "energies_eV": {"heaped less flat, for the whole cluster (positive if flat is lower)": {"r²SCAN+rVV10": 1.69, "RPBE": 1.18, "PBEsol": 1.52}, "binding per atom, against lone adatoms": {"r²SCAN+rVV10": -0.31, "RPBE": -0.27, "PBEsol": -0.29}, "binding of the last atom, against a lone adatom": {"r²SCAN+rVV10": -0.46, "RPBE": -0.4, "PBEsol": -0.43}, "energy per atom over the bulk metal": {"r²SCAN+rVV10": -1.38, "RPBE": -1.06, "PBEsol": -1.26}, "binding per atom, against free atoms": {"r²SCAN+rVV10": 3.2, "RPBE": 2.39, "PBEsol": 2.97}, "binding against two clusters, of 4 and 2 atoms": {"r²SCAN+rVV10": -0.59, "RPBE": -0.53, "PBEsol": -0.56}, "binding against two clusters, of 3 and 3 atoms": {"r²SCAN+rVV10": -0.76, "RPBE": -0.76, "PBEsol": -0.74}}, "agreement_on_the_sign": {"heaped less flat, for the whole cluster (positive if flat is lower)": "all 3 methods agree", "binding per atom, against lone adatoms": "all 3 methods agree"}, "structures_in_r²SCAN+rVV10": {"surface_cell_ang": [[11.1, 0.0], [5.55, 9.62]], "flat": {"shape": "planar", "raised_atoms": 0, "distances_between_neighbours_ang": [3.16, 3.18, 3.27, 3.29, 3.34], "each_atom's_nearest_in_the_slab_ang": ["Pt 2.52, Pt 2.61, Pt 2.61", "Pt 2.56, Pt 2.59, Pt 2.60", "Pt 2.52, Pt 2.55, Pt 2.65", "Pt 2.55, Pt 2.61, Pt 2.63", "Pt 2.52, Pt 2.54, Pt 2.67", "Pt 2.54, Pt 2.54, Pt 2.63"], "heights_over_the_clean_slab's_highest_atom_but_H_ang": [2.09, 2.1, 2.07, 2.14, 2.02, 2.06], "largest_move_of_a_slab_atom_but_H_ang": 0.15, "bader_charge_e": 7.39, "atoms'_Hirshfeld_moments_muB": [0.0, 0.0, 0.0, 0.0, 0.0, 0.0], "moment_of_the_cell_muB": 0.0, "work_function_eV": 3.34, "binding_within_the_cluster_lifted_off_and_frozen_eV": 1.42, "binding_of_that_frozen_cluster_to_the_slab_eV": 17.78, "distance_to_its_periodic_image_ang": 4.4, "atoms_from_its_middle_ang": ["Mg 3.86 0.36 0.01", "Mg 0.93 1.97 0.02", "Mg 2.14 -2.29 -0.01", "Mg -1.79 0.14 0.06", "Mg -3.26 2.95 -0.06", "Mg -1.88 -3.14 -0.01"], "nearest_slab_atoms_ang": ["Pt -4.68 3.48 -2.07", "Pt 5.14 1.08 -2.04", "Pt 2.34 -3.84 -2.00", "Pt -3.28 -3.77 -2.03", "Pt -1.77 3.48 -2.05", "Pt -0.42 -3.77 -2.00", "Pt 0.90 -1.34 -2.02", "Pt -1.86 -1.39 -1.98", "Pt 0.95 3.51 -2.03", "Pt -0.45 1.06 -1.98", "Pt 2.33 1.06 -1.98", "Pt 3.72 -1.38 -1.93", "Pt -3.24 1.05 -1.94"]}, "heaped": {"shape": "three-dimensional", "raised_atoms": 1, "distances_between_neighbours_ang": [2.99, 2.99, 3.06, 3.06, 3.21, 3.22, 3.22, 3.26, 3.26, 3.58], "each_atom's_nearest_in_the_slab_ang": ["Pt 2.53, Pt 2.60, Pt 2.77", "Pt 2.53, Pt 2.66, Pt 2.66", "Pt 2.54, Pt 2.66, Pt 2.66", "Pt 4.21", "Pt 2.54, Pt 2.54, Pt 2.64", "Pt 2.53, Pt 2.60, Pt 2.78"], "heights_over_the_clean_slab's_highest_atom_but_H_ang": [2.13, 2.14, 2.14, 4.04, 2.07, 2.13], "largest_move_of_a_slab_atom_but_H_ang": 0.19, "bader_charge_e": 5.73, "atoms'_Hirshfeld_moments_muB": [0.0, 0.0, 0.0, 0.0, 0.0, 0.0], "moment_of_the_cell_muB": 0.0, "work_function_eV": 3.53, "binding_within_the_cluster_lifted_off_and_frozen_eV": 2.4, "binding_of_that_frozen_cluster_to_the_slab_eV": 15.11, "distance_to_its_periodic_image_ang": 5.4, "atoms_from_its_middle_ang": ["Mg -0.15 -1.98 -0.31", "Mg -2.84 -0.21 -0.30", "Mg -1.24 2.57 -0.30", "Mg -0.51 0.29 1.60", "Mg 3.11 -1.79 -0.37", "Mg 1.64 1.12 -0.31"], "nearest_slab_atoms_ang": ["Pt 2.95 1.56 -2.43", "Pt 0.12 -3.34 -2.43", "Pt -4.09 -0.90 -2.40", "Pt -1.27 3.99 -2.40", "Pt 4.32 -0.83 -2.39", "Pt 2.88 -3.33 -2.39", "Pt 0.11 1.57 -2.37", "Pt -1.30 -0.88 -2.37", "Pt 1.49 -0.86 -2.25", "Pt -2.68 1.55 -2.30"]}}, "lone_adatom": {"binding_against_the_free_atom_eV": {"r²SCAN+rVV10": 3.51, "RPBE": 2.66, "PBEsol": 3.26}, "in_r²SCAN+rVV10": {"each_atom's_nearest_in_the_slab_ang": ["Pt 2.54, Pt 2.54, Pt 2.54"], "heights_over_the_clean_slab's_highest_atom_but_H_ang": [1.96], "largest_move_of_a_slab_atom_but_H_ang": 0.08, "bader_charge_e": 1.47, "atoms'_Hirshfeld_moments_muB": [0.0], "moment_of_the_cell_muB": 0.0, "work_function_eV": 4.59}}, "free_atom's_unpaired_electrons": {"r²SCAN+rVV10": 0.0, "RPBE": 0.0, "PBEsol": 0.0}, "bulk_metal_cohesive_energy_eV": {"r²SCAN+rVV10": 1.82, "RPBE": 1.33, "PBEsol": 1.72}, "clean_slab_in_r²SCAN+rVV10": {"work_function_eV": 5.83}, "other_runs": "Those of the lone adatom, the clean slab and the other references are in this pair's record of two atoms, and each smaller cluster's in its own.", "notes_on_the_results": {"doubts": ["With 6 Mg a learned potential gave a lower structure that came too near its periodic image, such as an endless chain, so a larger cell may hold a lower and longer shape.", "The program questioned the state or energy of the lone adatom in r²SCAN+rVV10 (unconfirmed_nonmagnetic_state), the flat cluster of 5 in r²SCAN+rVV10 (unconfirmed_nonmagnetic_state), the heaped cluster of 5 in r²SCAN+rVV10 (unconfirmed_nonmagnetic_state), the flat cluster in r²SCAN+rVV10 (unconfirmed_nonmagnetic_state), the heaped cluster in r²SCAN+rVV10 (unconfirmed_nonmagnetic_state) and the clean slab in r²SCAN+rVV10 (unconfirmed_nonmagnetic_state)."]}, "run_times": ["search for a cluster's structures on the learned potential PET-MAD-S v1.6.0 (70 atoms): 794 s on 8 vCPUs (Intel Xeon).", "search for a cluster's structures on the learned potential PET-OMat-S v1.0.0 (70 atoms): 336 s on 8 vCPUs (AMD EPYC).", "r²SCAN+rVV10 points of a first look at a cluster (first steps chosen on PET-MAD-S v1.6.0, corrected to them), in the DFT code, 4 runs (70 atoms): 18 to 21 s each on one H100.", "r²SCAN+rVV10 points of a first look at a cluster (first steps chosen on PET-OMat-S v1.0.0, corrected to them), in the DFT code, 10 runs (70 atoms): 16 to 20 s each on one H100.", "r²SCAN+rVV10 points that relax a cluster (first steps chosen on PET-OMat-S v1.0.0, corrected to them), in the DFT code, 3 runs (70 atoms): 13 to 21 s each on one H100.", "r²SCAN+rVV10 points that relax a cluster (first steps chosen on PET-MAD-S v1.6.0, corrected to them), in the DFT code (70 atoms): 17 s on one H100.", "r²SCAN+rVV10 points that relax a cluster, with the search for lower states (first steps chosen on PET-MAD-S v1.6.0, corrected to them), in the DFT code, 2 runs (70 atoms): 96 to 113 s each on one H100.", "RPBE points that relax a cluster, with the search for lower states (first steps chosen on PET-MAD-S v1.6.0, corrected to them), in the DFT code, 2 runs (70 atoms): 30 to 32 s each on one H100.", "PBEsol points that relax a cluster, with the search for lower states (first steps chosen on PET-MAD-S v1.6.0, corrected to them), in the DFT code, 2 runs (70 atoms): 32 to 38 s each on one H100.", "r²SCAN+rVV10 single points of a cluster lifted off its slab, with the search for lower states, in the DFT code, 2 runs (6 atoms): 11 to 17 s each on one H100."]}